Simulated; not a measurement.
{"material": "Ia-3 Dy₂O₃(110) on Ia-3 Gd₂O₃(110)", "family": "junctions of semiconductors and insulators", "design": {"substrate": "Gd2O3", "film": "Dy2O3", "fit": 1}, "method": "One abrupt interface between two stoichiometric slabs in vacuum, at 0 K, with the film strained to the substrate. Indices are on the axes of each space group's standard setting. Each crystal was relaxed beforehand in r²SCAN+rVV10 in VASP. The learned potential PET-MAD ranked its faces and endings, and with D3 chose the arrangement, and but for magnetic metals and some other magnets set the film's thinning and inner displacements and each slab's far face, which DFT holds as they are. r²SCAN+rVV10 in our DFT code (PAW, 480 eV, dipole correction) relaxed up to 6 Å on each side of the interface, and the same atoms of each slab alone, for up to three pairs of endings. The values are those of the pair with the highest work of separation less the cost of its two cuts, which is the potential's less what the bare slabs gain in DFT. Band edges are those of the unstrained bulk crystals in HSE06, plus any spin–orbit shift from r²SCAN in VASP, lined up by the atoms' potentials in each slab's middle, and followed to the interface along any field there.", "check_against_measurements": {"summary": "The valence offsets were compared with published measurements on 103 pairs, whatever face was measured, and the conduction offsets on 40, many of them derived from measured gaps. They were 0.91 and 0.93 eV off (root mean square). Half of the valence offsets were within 0.38 eV, but 19 missed by over 1 eV, and the worst by 3.9 eV. Sorted afterwards, those with a face that is said to be made neutral by a partly filled plane, or with a warning of a field, did no better than predicting no change, and those with a gap of over 6 eV were about 1.2 eV off. The work and the dipole are unchecked. About a fifth of the library was added after this comparison: most of its magnets, ordered alloys and semimetals, every crystal of over 24 atoms, and those with Pr, Nd or a noble gas.", "properties": {"valence offset": {"bar": "missed, with a mean error in a change of 0.92 eV, against a bar of 0.35 and 1.76 for predicting no change", "least_change_taken_as_resolved": "0.95 eV"}, "conduction offset": {"bar": "missed, with a mean error in a change of 0.70 eV, against a bar of 0.35 and 1.42 for predicting no change", "least_change_taken_as_resolved": "0.95 eV"}}}, "known_limit": "Where our DFT code holds a lanthanide's 4f shell in the core, it uses pslibrary's PAW files with an added f projector. That projector was set by agreement with VASP, so a repeat in VASP isn't wholly independent.", "warnings": ["The 4f electrons of Gd and Dy are held in the core, as for a trivalent atom, by pslibrary's PAW files with an added f projector that was set by agreement with VASP.", "Only those faces of Gd₂O₃ that have small cells were tried, so it may have one of lower energy.", "Only those faces of Dy₂O₃ that have small cells were tried, so it may have one of lower energy.", "Nothing tests how far the two crystals would react in time, or whether this interface could be grown. Other faces, endings or oxygen contents can give very different values."], "substrate": {"formula": "Gd2O3", "space_group": "Ia-3", "lattice_lengths_A": [10.717, 10.717, 10.717], "face": "(110)", "cells_in_the_ending": 1, "outer_planes_before_relaxing": "Gd₃O₃, GdO₃ at 0.4 Å, GdO₃ at 1.9 Å, Gd₃O₂ at 2.2 Å", "on_the_relaxed_bare_face": "each element's outermost atom lies at a depth of 0.0 Å for O and 0.0 Å for Gd", "hse06_gap_eV": 5.39, "r2scan_rvv10_gap_without_spin_orbit_coupling_eV": 4.34, "spin_orbit_coupling_included": true, "bare_ionisation_energy_eV": 5.69, "bare_electron_affinity_eV": 0.29}, "film": {"formula": "Dy2O3", "space_group": "Ia-3", "lattice_lengths_A": [10.57, 10.57, 10.57], "face": "(110)", "cells_in_the_ending": 1, "outer_planes_before_relaxing": "DyO₃, Dy₃O₂ at 0.4 Å, O at 0.6 Å, Dy₃O₃ at 2.1 Å", "on_the_relaxed_bare_face": "each element's outermost atom lies at a depth of 0.0 Å for O and 0.2 Å for Dy", "note": "The lattice lengths are the unstrained crystal's, and the bare levels the strained film's.", "hse06_gap_eV": 5.49, "r2scan_rvv10_gap_without_spin_orbit_coupling_eV": 4.43, "spin_orbit_coupling_included": true, "bare_ionisation_energy_eV": 6.08, "bare_electron_affinity_eV": 0.59}, "fit": "1 cell of Dy₂O₃(110) on 1 of Gd₂O₃(110), with [1-1-1] along [1-1-1], in 81.2 Å² and 200 atoms; the film is strained by +1.4% and +1.4% in the plane and −1.0% along its normal", "values": {"valence_offset_eV": -0.05, "conduction_offset_eV": 0.05, "work_of_separation_J_per_m2": 3.05, "shortest_distance_across_A": 2.24, "interface_dipole_eV": 0.34, "alignment": "between types I and II, as the two conduction edges are nearly level"}, "standard_errors": {"valence_offset_eV": 0.02, "conduction_offset_eV": 0.02, "interface_dipole_eV": 0.18}, "definitions": {"valence_offset_eV": "The film's valence edge less the substrate's.", "conduction_offset_eV": "The film's conduction edge less the substrate's.", "work_of_separation_J_per_m2": "The energy to part the interface into two relaxed slabs, with the film still strained.", "shortest_distance_across_A": "The shortest distance between an atom of the substrate and one of the film.", "interface_dipole_eV": "How far joining raises the film's levels against the substrate's, from where a common vacuum level puts them.", "standard_errors": "Rough allowances for tied endings, a field in a slab, charge in r²SCAN's bands or a semimetal's gap on the k-mesh. They aren't statistical, and leave out the method's own error."}, "search": ["the learned potential PET-MAD, with D3's dispersion, relaxed 128 placings of 4 pairs of endings, and has a work of separation of 3.05 J/m² for this one", "Gd₂O₃ ends, before relaxing and in one cell of its face, in Gd₃O₃, GdO₃ at 0.4 Å, GdO₃ at 1.9 Å, Gd₃O₂ at 2.2 Å", "Dy₂O₃ ends, before relaxing and in one cell of its face, in DyO₃, Dy₃O₂ at 0.4 Å, O at 0.6 Å, Dy₃O₃ at 2.1 Å", "the potential has no spin, and was given Y in place of Gd and Y in place of Dy"], "other_endings": ["in the same DFT with Gd₂O₃ ending in GdO₃, Gd₃O₂ at 0.4 Å, O at 0.6 Å, Gd₃O₃ at 2.1 Å and Dy₂O₃ ending in Dy₃O₃, DyO₃ at 0.4 Å, DyO₃ at 1.9 Å, Dy₃O₂ at 2.2 Å, which ranks 0.01 J/m² behind: valence offset −0.01 eV, conduction offset +0.09 eV, dipole −0.02 eV and work of separation 3.04 J/m², with a bare ionisation energy of 5.90 eV for Gd₂O₃, a bare ionisation energy of 5.89 eV for Dy₂O₃ and Dy–O nearest across (its joined cell's furthest atom, of O, moved 0.03 Å)", "in the same DFT with Gd₂O₃ ending in GdO₃, Gd₃O₂ at 0.4 Å, O at 0.6 Å, Gd₃O₃ at 2.1 Å, which ranks 0.26 J/m² behind: valence offset −0.10 eV, conduction offset +0.00 eV, dipole +0.09 eV and work of separation 2.79 J/m², with a bare ionisation energy of 5.90 eV for Gd₂O₃ and Dy–O nearest across (its joined cell's furthest atom, of O, moved 0.29 Å)", "another pair of endings ties with the first, in this ranking or in the potential's alone, so its values could have come first"], "bonding": "shortest distance across 2.24 Å (Dy–O, the film's atom first); contacts within 1.17 times their covalent radii and 0.7 Å of both atoms' shortest: Dy–O 7.4 per nm² at 2.24–2.33 Å, O–Gd 7.4 per nm² at 2.27–2.36 Å", "structure": {"cell_A": [[9.281, 0.0, 0.0], [-3.094, 8.75, 0.0], [0.0, 0.0, 50.4]], "symbols": "O Gd O O Gd Gd O O Gd O Gd O O O Gd Gd O O O Gd O Gd O O Gd Gd O O Gd O Gd O O O Gd Gd O O O Gd O Gd O O Gd Gd O O Gd O Gd O O O Gd Gd O O O Gd O Gd O O Gd Gd O O Gd O Gd O O O Gd Gd O O O Gd O Gd O O Gd Gd O O Gd O Gd O O O Gd Gd O O O Gd Dy O O O Dy Dy O O O Dy O Dy O O Dy Dy O O Dy O Dy O O O Dy Dy O O O Dy O Dy O O Dy Dy O O Dy O Dy O O O Dy Dy O O O Dy O Dy O O Dy Dy O O Dy O Dy O O O Dy Dy O O O Dy O Dy O O Dy Dy O O Dy O Dy O O O Dy Dy O O O Dy O Dy O O Dy Dy O O Dy O", "substrate_atoms": 100, "positions_from_the_learned_potential_A": [[0.88, 4.3, 7.36], [4.34, 0.21, 7.56], [3.85, 2.33, 7.43], [6.72, 5.98, 7.59], [1.56, 2.26, 7.73], [4.66, 6.6, 7.75], [2.48, 7.08, 7.64], [-0.64, 2.02, 7.93], [-1.24, 4.23, 7.9], [2.29, 0.02, 7.96], [1.75, 5.41, 9.05], [5.31, 7.93, 9.27], [5.32, 0.85, 9.34], [4.09, 5.29, 9.33], [4.47, 3.04, 9.44], [-1.75, 7.35, 9.34], [6.68, 3.42, 9.57], [2.13, 3.16, 9.63], [-0.47, 5.47, 9.58], [7.56, 1.28, 9.67], [-0.74, 8.64, 10.98], [4.43, 6.73, 11.1], [2.1, 6.54, 11.06], [-0.47, 2.34, 11.24], [-1.54, 4.38, 11.32], [4.63, 0.0, 11.33], [6.66, 6.42, 11.38], [4.1, 2.22, 11.55], [1.75, 2.04, 11.54], [6.93, 0.08, 11.64], [-1.35, 7.52, 12.92], [6.68, 3.27, 12.99], [4.1, 5.64, 13.0], [-0.49, 5.32, 13.08], [1.74, 5.74, 13.15], [7.93, 1.37, 13.15], [2.08, 3.5, 13.23], [0.86, 7.94, 13.31], [0.86, 0.82, 13.32], [4.45, 3.42, 13.39], [3.95, 8.74, 14.73], [7.54, 4.51, 14.81], [-2.35, 6.8, 14.82], [3.83, 1.87, 14.95], [4.64, 6.56, 15.05], [1.55, 2.19, 15.05], [-0.74, 2.5, 15.14], [2.35, 6.32, 15.27], [1.74, 8.61, 15.29], [5.33, 4.38, 15.37], [7.93, 0.96, 16.71], [2.24, 3.55, 16.78], [-0.86, 5.19, 16.79], [1.01, 0.88, 16.87], [-1.74, 7.38, 16.94], [4.45, 3.01, 16.94], [0.49, 7.81, 17.02], [5.18, 7.49, 17.1], [5.7, 1.11, 17.11], [1.35, 5.61, 17.18], [5.45, 4.3, 18.52], [1.35, 2.32, 18.6], [8.27, 2.14, 18.61], [2.6, 6.7, 18.74], [4.64, 0.0, 18.84], [-1.55, 4.38, 18.84], [3.58, 2.05, 18.93], [-2.08, 6.61, 19.06], [4.83, 6.43, 19.08], [0.74, 4.45, 19.16], [4.85, 3.15, 20.45], [0.48, 7.65, 20.52], [0.99, 1.26, 20.53], [5.71, 0.95, 20.62], [7.93, 1.37, 20.69], [1.75, 5.75, 20.69], [5.18, 7.89, 20.76], [7.05, 3.55, 20.84], [3.96, 5.19, 20.85], [-1.75, 7.8, 20.92], [0.88, 4.37, 22.23], [4.43, 0.14, 22.31], [3.82, 2.41, 22.31], [6.92, 6.24, 22.46], [1.55, 2.19, 22.55], [4.64, 6.56, 22.55], [2.36, 6.89, 22.63], [8.56, 1.98, 22.78], [-1.33, 4.24, 22.78], [2.22, 0.01, 22.86], [1.75, 5.33, 24.17], [5.32, 7.94, 24.23], [5.33, 0.84, 24.24], [4.1, 5.25, 24.33], [4.45, 3.01, 24.4], [-1.75, 7.37, 24.4], [6.67, 3.43, 24.47], [2.11, 3.11, 24.56], [-0.47, 5.48, 24.57], [7.53, 1.24, 24.63], [4.42, 3.57, 42.96], [0.69, 0.63, 43.0], [0.97, 7.89, 43.04], [2.22, 3.56, 42.92], [1.74, 5.78, 42.77], [7.98, 1.42, 42.76], [-0.38, 5.45, 42.63], [4.1, 5.63, 42.69], [6.61, 3.15, 42.8], [-1.19, 7.55, 42.61], [6.96, 0.11, 41.43], [1.74, 2.05, 41.42], [4.11, 2.24, 41.29], [6.68, 6.45, 41.14], [7.7, 4.42, 41.17], [4.68, 0.02, 41.12], [-0.49, 2.36, 41.01], [2.14, 6.58, 40.77], [4.49, 6.73, 40.83], [-0.67, 8.64, 40.77], [7.53, 1.26, 39.41], [-0.48, 5.47, 39.37], [2.09, 3.09, 39.4], [6.67, 3.43, 39.28], [4.45, 3.01, 39.2], [-1.73, 7.36, 39.21], [4.11, 5.24, 39.14], [5.36, 0.84, 39.05], [5.33, 7.96, 39.04], [1.74, 5.31, 38.99], [2.22, 0.01, 37.68], [-1.33, 4.24, 37.6], [8.56, 1.97, 37.6], [2.36, 6.89, 37.46], [1.55, 2.19, 37.37], [4.64, 6.56, 37.37], [6.92, 6.24, 37.27], [3.82, 2.41, 37.13], [4.43, 0.14, 37.13], [0.88, 4.36, 37.05], [-1.75, 7.8, 35.75], [3.96, 5.18, 35.68], [7.05, 3.54, 35.68], [5.18, 7.88, 35.58], [7.93, 1.37, 35.52], [1.75, 5.76, 35.52], [5.71, 0.95, 35.45], [0.99, 1.26, 35.36], [0.47, 7.65, 35.35], [4.85, 3.14, 35.28], [0.73, 4.47, 33.98], [4.84, 6.41, 33.9], [-2.09, 6.58, 33.9], [3.58, 2.05, 33.76], [4.64, 0.0, 33.67], [-1.54, 4.38, 33.67], [2.62, 6.71, 33.58], [8.29, 2.17, 33.43], [1.35, 2.34, 33.44], [5.46, 4.28, 33.35], [1.34, 5.61, 32.05], [5.72, 1.1, 31.98], [5.2, 7.49, 31.98], [0.48, 7.81, 31.88], [-1.74, 7.38, 31.82], [4.44, 2.99, 31.82], [1.01, 0.87, 31.75], [-0.86, 5.21, 31.66], [2.23, 3.57, 31.65], [7.94, 0.95, 31.59], [5.31, 4.38, 30.28], [1.76, 8.62, 30.19], [2.38, 6.35, 30.2], [-0.73, 2.51, 30.05], [4.64, 6.56, 29.96], [1.55, 2.19, 29.96], [3.83, 1.86, 29.87], [-2.38, 6.78, 29.73], [7.52, 4.51, 29.73], [3.97, 8.74, 29.65], [4.44, 3.43, 28.34], [0.87, 0.81, 28.28], [0.86, 7.92, 28.27], [2.09, 3.51, 28.18], [1.74, 5.74, 28.11], [7.94, 1.39, 28.11], [-0.48, 5.33, 28.04], [4.09, 5.64, 27.95], [6.66, 3.28, 27.94], [-1.34, 7.51, 27.88], [6.92, 0.1, 26.57], [1.75, 2.03, 26.49], [4.09, 2.21, 26.49], [6.67, 6.42, 26.34], [-1.54, 4.38, 26.25], [4.64, 0.0, 26.25], [-0.48, 2.34, 26.16], [2.1, 6.54, 26.02], [4.44, 6.72, 26.02], [-0.72, 8.66, 25.94]], "relaxed_positions_A": [[0.88, 4.3, 7.36], [4.34, 0.21, 7.56], [3.85, 2.33, 7.43], [6.72, 5.98, 7.59], [1.56, 2.26, 7.73], [4.66, 6.6, 7.75], [2.48, 7.08, 7.64], [-0.64, 2.02, 7.93], [-1.24, 4.23, 7.9], [2.29, 0.02, 7.96], [1.75, 5.41, 9.05], [5.31, 7.93, 9.27], [5.32, 0.85, 9.34], [4.09, 5.29, 9.33], [4.47, 3.04, 9.44], [-1.75, 7.35, 9.34], [6.68, 3.42, 9.57], [2.13, 3.16, 9.63], [-0.47, 5.47, 9.58], [7.56, 1.28, 9.67], [-0.74, 8.64, 10.98], [4.43, 6.73, 11.1], [2.1, 6.54, 11.06], [-0.47, 2.34, 11.24], [-1.54, 4.38, 11.32], [4.63, 0.0, 11.33], [6.66, 6.42, 11.38], [4.1, 2.22, 11.55], [1.75, 2.04, 11.54], [6.93, 0.08, 11.64], [-1.35, 7.52, 12.92], [6.68, 3.27, 12.99], [4.1, 5.64, 13.0], [-0.49, 5.32, 13.08], [1.74, 5.74, 13.15], [7.93, 1.37, 13.15], [2.08, 3.5, 13.23], [0.86, 7.94, 13.31], [0.86, 0.82, 13.32], [4.45, 3.42, 13.39], [3.95, 8.74, 14.73], [7.54, 4.51, 14.81], [-2.35, 6.8, 14.82], [3.83, 1.87, 14.95], [4.64, 6.56, 15.05], [1.55, 2.19, 15.05], [-0.74, 2.5, 15.14], [2.35, 6.32, 15.27], [1.74, 8.61, 15.29], [5.33, 4.38, 15.37], [7.93, 0.96, 16.71], [2.24, 3.55, 16.78], [-0.86, 5.19, 16.79], [1.01, 0.88, 16.87], [-1.74, 7.38, 16.94], [4.45, 3.01, 16.94], [0.49, 7.81, 17.02], [5.18, 7.49, 17.1], [5.7, 1.11, 17.11], [1.35, 5.61, 17.18], [5.45, 4.3, 18.52], [1.35, 2.32, 18.6], [8.27, 2.14, 18.61], [2.6, 6.7, 18.74], [4.64, 0.0, 18.84], [-1.55, 4.38, 18.84], [3.58, 2.05, 18.93], [-2.08, 6.61, 19.06], [4.83, 6.43, 19.08], [0.74, 4.45, 19.16], [4.84, 3.14, 20.49], [0.49, 7.65, 20.56], [1.01, 1.27, 20.57], [5.7, 0.94, 20.66], [7.93, 1.37, 20.73], [1.74, 5.75, 20.73], [5.18, 7.88, 20.8], [7.05, 3.56, 20.88], [3.95, 5.19, 20.89], [-1.74, 7.8, 20.97], [0.86, 4.37, 22.3], [4.44, 0.14, 22.38], [3.83, 2.43, 22.4], [6.93, 6.24, 22.52], [1.55, 2.19, 22.62], [4.64, 6.56, 22.62], [2.36, 6.88, 22.71], [8.55, 1.95, 22.84], [-1.34, 4.24, 22.86], [2.23, 0.01, 22.93], [1.75, 5.33, 24.28], [5.32, 7.93, 24.35], [5.32, 0.82, 24.36], [4.11, 5.26, 24.46], [4.45, 3.01, 24.52], [-1.75, 7.37, 24.5], [6.68, 3.44, 24.59], [2.09, 3.1, 24.67], [-0.49, 5.47, 24.68], [7.54, 1.24, 24.75], [4.43, 3.58, 43.05], [0.7, 0.64, 43.09], [0.97, 7.89, 43.13], [2.23, 3.56, 43.01], [1.75, 5.79, 42.86], [7.98, 1.42, 42.85], [-0.37, 5.46, 42.72], [4.1, 5.63, 42.78], [6.62, 3.16, 42.89], [-1.19, 7.56, 42.7], [6.96, 0.12, 41.52], [1.75, 2.06, 41.51], [4.11, 2.24, 41.38], [6.69, 6.46, 41.23], [7.71, 4.43, 41.26], [4.68, 0.02, 41.21], [-0.49, 2.36, 41.1], [2.14, 6.58, 40.86], [4.49, 6.74, 40.92], [-0.67, 8.65, 40.86], [7.53, 1.27, 39.5], [-0.48, 5.47, 39.46], [2.09, 3.09, 39.49], [6.67, 3.43, 39.37], [4.45, 3.02, 39.29], [-1.73, 7.36, 39.3], [4.12, 5.24, 39.23], [5.36, 0.84, 39.14], [5.33, 7.97, 39.13], [1.74, 5.31, 39.08], [2.22, 0.02, 37.77], [-1.33, 4.25, 37.69], [8.57, 1.98, 37.69], [2.36, 6.89, 37.55], [1.55, 2.19, 37.46], [4.64, 6.57, 37.46], [6.93, 6.24, 37.36], [3.82, 2.41, 37.22], [4.44, 0.14, 37.22], [0.89, 4.37, 37.14], [-1.74, 7.81, 35.84], [3.96, 5.19, 35.77], [7.05, 3.55, 35.77], [5.18, 7.89, 35.67], [7.93, 1.37, 35.61], [1.76, 5.76, 35.61], [5.71, 0.95, 35.54], [0.99, 1.27, 35.45], [0.48, 7.65, 35.44], [4.85, 3.15, 35.38], [0.73, 4.48, 34.07], [4.84, 6.41, 33.99], [-2.09, 6.59, 33.99], [3.58, 2.05, 33.85], [4.65, 0.01, 33.76], [-1.54, 4.38, 33.76], [2.62, 6.71, 33.67], [8.29, 2.17, 33.53], [1.36, 2.35, 33.53], [5.47, 4.28, 33.44], [1.35, 5.62, 32.14], [5.72, 1.11, 32.08], [5.21, 7.49, 32.07], [0.49, 7.81, 31.98], [-1.74, 7.39, 31.91], [4.44, 3.0, 31.91], [1.02, 0.87, 31.84], [-0.85, 5.22, 31.75], [2.23, 3.58, 31.74], [7.94, 0.95, 31.68], [5.32, 4.39, 30.38], [1.77, 8.62, 30.3], [2.38, 6.36, 30.29], [-0.73, 2.52, 30.16], [4.65, 6.57, 30.06], [1.55, 2.19, 30.06], [3.83, 1.87, 29.97], [-2.37, 6.78, 29.83], [7.52, 4.52, 29.83], [3.97, 8.74, 29.75], [4.44, 3.44, 28.45], [0.87, 0.81, 28.38], [0.86, 7.92, 28.38], [2.09, 3.51, 28.28], [1.74, 5.75, 28.22], [7.95, 1.39, 28.22], [-0.48, 5.33, 28.15], [4.08, 5.64, 28.06], [6.66, 3.27, 28.05], [-1.34, 7.52, 27.99], [6.92, 0.09, 26.7], [1.75, 2.04, 26.61], [4.09, 2.2, 26.62], [6.66, 6.42, 26.48], [-1.55, 4.38, 26.37], [4.65, 0.0, 26.38], [-0.47, 2.35, 26.29], [2.1, 6.56, 26.15], [4.44, 6.72, 26.14], [-0.72, 8.67, 26.06]], "largest_force_eV_per_A": 0.025}, "run_times": ["structure search with the learned potential PET-MAD and D3 (200 atoms): 682 s on 16 vCPUs (AMD EPYC).", "r²SCAN+rVV10 potentials and edges of a bulk crystal in our DFT code (40 atoms): 15 s on 16 vCPUs (AMD EPYC).", "HSE06 band edges of a bulk crystal in our DFT code, 2 runs (40 atoms): 116 to 206 s each on 60 vCPUs (AMD EPYC).", "r²SCAN+rVV10 potentials and edges of a bulk crystal in our DFT code (40 atoms): 9 s on 16 vCPUs (AMD EPYC).", "r²SCAN+rVV10 relaxation of a slab in our DFT code, 5 runs (100 to 200 atoms): 250 to 2,001 s each on 16 vCPUs (AMD EPYC).", "r²SCAN+rVV10 single point of a slab in our DFT code, 3 runs (200 atoms): 424 to 820 s each on 60 vCPUs (AMD EPYC, Intel Xeon).", "r²SCAN+rVV10 single point of a slab in our DFT code, 2 runs (100 atoms): 213 to 227 s each on 16 vCPUs (AMD EPYC).", "r²SCAN+rVV10 relaxation of a slab in our DFT code, 2 runs (100 atoms): 69 to 94 s each on 16 vCPUs (AMD EPYC, Intel Xeon).", "r²SCAN+rVV10 single point of a slab in our DFT code, 2 runs (100 atoms): 82 to 90 s each on 16 vCPUs (AMD EPYC)."]}